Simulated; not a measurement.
{"formula": "Ba6Au5Ge", "space_group": "Cmmm", "property": "orbital make-up of the electronic states", "method": {"name": "r²SCAN, with Löwdin's projections of the states", "program": "our DFT code", "known_error": "In our tests on 61 crystals, our DFT code and VASP agreed within 0.05 eV on a centre and 1 point on a share nine times in ten, but another choice of orbitals often changes a share by 10 to 60% of itself, and typically moves a centre by 0.1 eV, or by 0.3 for an early metal's d and 0.7 for a metal's p."}, "notes": ["Our DFT code projects the states on free atoms' orbitals, made orthogonal by Löwdin's method, and our own script averages over energy, so counts and shares are approximate.", "A shell's centre is the mean energy of the middle 80% of its filled states, over all its element's atoms, and its marks are the means around their 10% and 90% points. Its count includes its share of the bonds, so a formally empty shell has one too.", "Energies are from the Fermi level, and states are counted down to −12 eV, or −17 for Ba 5p, Ge 4s and Ge 4p. A shell may have gaps between its marks, so its centre is a mean and needn't be a level. Weight in a distant band can pull a mark far out, and the centre too.", "Densities of states are of both spins, and are converged to about 5%, except beside narrow peaks and in dips. Those at the Fermi level are averaged over about 0.1 eV, so beside a steep edge they take in its tail.", "The rest of the states lies in shells that aren't named, such as most elements' outer s, or in no orbital, as between the atoms. Most metals' empty p shells aren't projected on, so their neighbours' counts and shares take in part of that weight.", "The empty d shell of Ba is projected on for the shares, and not for the counts.", "The d shell of Ba is wide enough to take in part of the neighbours' states, so its weight at the Fermi level can be too high.", "These states are calculated without spin–orbit coupling, which would split Au 5d and Ba 5p."], "structure": {"cell": {"a": 5.639, "b": 16.917, "c": 8.067}, "sites": [["Ba", "4k", 0, 0, 0.2521], ["Ba", "8n", 0, 0.3352, 0.2528], ["Au", "2b", 0.5, 0, 0], ["Au", "4i", 0, 0.1666, 0], ["Au", "4j", 0, 0.1688, 0.5], ["Ge", "2c", 0.5, 0, 0.5]], "relaxed_in": "r²SCAN", "starting_structure": "a guess, made by putting other elements into another crystal's structure, and relaxing or resizing it with learned potentials"}, "values": {"filled_shells": {"Ba 5p": {"electrons_per_atom": 6.0, "centre_eV": -14.23, "lower_mark_eV": -14.6, "upper_mark_eV": -13.9}, "Au 5d": {"electrons_per_atom": 9.9, "centre_eV": -4.49, "lower_mark_eV": -4.8, "upper_mark_eV": -4.1}, "Ge 4s": {"electrons_per_atom": 1.8, "centre_eV": -7.48, "lower_mark_eV": -7.6, "upper_mark_eV": -6.5}, "Ge 4p": {"electrons_per_atom": 4.1, "centre_eV": -1.02, "lower_mark_eV": -3.2, "upper_mark_eV": -0.5}}, "states_at_the_fermi_level_per_eV_per_atom": 0.83, "mean_states_per_eV_per_atom_in_ranges_from_the_fermi_level": {"−1.5 to 0 eV": 0.48, "−0.3 to 0 eV": 0.67, "0 to 0.3 eV": 0.78, "0 to 1.5 eV": 0.78}, "shares_at_the_fermi_level_percent": {"Ba 5d": 61, "Ge 4p": 7, "Au 5d": 3, "the rest": 29}, "states_at_the_fermi_level_per_eV_per_atom_of_its_element": {"Ba 5d": 1.01, "Au 5d": 0.051, "Ge 4s": 0.025, "Ge 4p": 0.72}}, "ground_state": {"method": "r²SCAN", "program": "our DFT code", "energy_above_hull_meV_per_atom": 42, "magnetic_order": "none"}, "notes_on_the_results": {"notes": ["Within 1.5 eV of the Fermi level the density of states, per eV and atom and averaged over about 0.1 eV, is highest (1.27) at +1.30 eV. Within 1.5 eV of the Fermi level it is lowest (0.18) at the lower end of that range."]}, "run_times": {"this_property": ["Our DFT code, r²SCAN single point with density of states, 2 runs (12 atoms, 245 k-points, 1,152-point k-mesh for the density of states): 54 to 58 s each on 16 vCPUs (AMD EPYC).", "Of these, the runs added for the analysis of the shells (methods run: r²SCAN) used 14 vCPU-minutes.", "Of these, the runs added for the analysis of the Fermi level (methods run: r²SCAN) used 15 vCPU-minutes.", "A calculation may also rest on runs that weren't added for it."]}}